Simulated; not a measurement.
{"material": "amorphous Si₅₉Sr₃₅Al₆ oxide", "family": "silicate, aluminate and oxynitride glasses", "design": {"Al": 6, "Mg": 0, "Sr": 35, "La": 0, "Y": 0, "Sc": 0, "Ta": 0, "Ti": 0, "nitrogen": 0}, "nominal_atomic_percent": {"Si": 22.52, "Sr": 13.36, "Al": 2.29, "O": 61.83}, "method": "One small cell of this glass, which a learned potential quenched from the melt. r²SCAN in the DFT code relaxed the atoms without spin, in a cell whose volume the potential had set, and HSE06 was run on the result. A gap lies between a cell's highest filled and lowest empty levels at Γ, so tail and defect states count. The formation energy is from the elements' crystals and O₂ and N₂ molecules, with no correction. The quench is many orders of magnitude faster than any real melt's, and the glass has no hydrogen or pores, so a deposited film may be denser or lighter. This composition may crystallise or unmix when it is really melted.", "check_against_measurements": "None of these values has been checked against measurements.", "atoms_in_the_cell": {"Al": 2, "O": 50, "Si": 18, "Sr": 11}, "shows_crystalline_order": false, "formation_energy_ev_per_atom": -3.093, "r2scan_gap_ev": 4.218, "hse06_gap_ev": 5.252, "relaxation": {"converged": true, "steps": 7, "energy_change_ev": -0.091, "largest_force_left_ev_per_angstrom": 0.044}, "structure_from_the_learned_potential": {"cubic_cell_side_angstrom": 10.655, "positions_angstrom": {"Al": [[7.043, 6.119, 9.843], [1.478, 5.598, 4.811]], "O": [[6.322, 7.538, 8.989], [3.649, 0.307, 6.702], [10.134, 0.301, 7.772], [2.659, 0.108, 9.013], [4.911, 3.41, 3.068], [5.653, 0.553, 4.859], [3.966, 6.77, 10.551], [8.3, 9.577, 1.291], [0.713, 8.114, 0.784], [0.19, 7.376, 7.982], [5.137, 9.905, 8.616], [2.205, 10.314, 0.845], [0.561, 9.836, 2.841], [0.27, 4.176, 5.083], [9.114, 2.593, 8.802], [3.462, 9.789, 4.468], [2.324, 2.763, 2.536], [6.77, 8.776, 6.749], [4.841, 7.522, 4.039], [2.912, 4.626, 4.296], [8.909, 5.984, 4.944], [6.052, 0.245, 0.46], [4.217, 7.911, 7.286], [6.354, 7.934, 1.737], [0.245, 0.971, 10.175], [9.754, 8.43, 4.673], [10.468, 4.701, 8.145], [2.559, 2.882, 7.565], [6.352, 5.081, 0.378], [4.148, 4.543, 8.949], [1.786, 5.751, 9.337], [0.827, 10.379, 5.368], [8.33, 7.169, 10.649], [3.008, 4.563, 0.697], [0.456, 3.672, 0.981], [3.329, 1.88, 4.67], [2.373, 7.34, 4.802], [8.796, 7.255, 2.541], [7.943, 5.086, 8.716], [8.393, 0.162, 9.69], [8.656, 3.79, 6.478], [0.396, 6.285, 3.502], [8.599, 3.541, 3.891], [1.765, 5.774, 6.618], [5.027, 3.669, 6.641], [4.723, 1.902, 8.653], [2.868, 8.408, 2.38], [9.14, 0.271, 4.112], [8.052, 1.672, 1.16], [2.537, 2.123, 0.039]], "Si": [[3.272, 5.483, 9.969], [4.056, 3.273, 7.865], [3.425, 3.202, 3.666], [4.086, 0.482, 5.118], [5.612, 8.469, 7.831], [7.898, 7.987, 1.35], [9.67, 6.994, 3.896], [1.483, 9.093, 1.721], [9.638, 1.058, 9.078], [7.646, 0.257, 0.538], [0.879, 5.93, 7.958], [10.396, 9.953, 4.289], [1.845, 0.709, 10.315], [1.997, 3.311, 1.036], [3.402, 8.238, 3.94], [9.315, 4.376, 5.044], [8.982, 4.063, 8.081], [4.099, 0.454, 8.257]], "Sr": [[6.946, 9.226, 4.365], [6.563, 2.743, 4.969], [4.929, 5.931, 2.075], [4.288, 5.927, 6.039], [5.83, 2.77, 0.576], [1.911, 8.839, 6.851], [8.828, 8.694, 8.181], [9.89, 2.051, 2.499], [10.52, 6.004, 0.663], [0.861, 1.934, 6.345], [4.587, 9.014, 0.354]]}}, "structure_relaxed_by_dft": {"cubic_cell_side_angstrom": 10.655, "positions_angstrom": {"Al": [[7.043, 6.119, 9.864], [1.461, 5.587, 4.799]], "O": [[6.328, 7.526, 8.973], [3.662, 0.305, 6.704], [10.062, 0.29, 7.751], [2.73, 0.114, 9.054], [4.919, 3.416, 3.118], [5.614, 0.534, 4.828], [3.972, 6.765, 10.522], [8.298, 9.591, 1.345], [0.725, 8.129, 0.778], [0.155, 7.326, 8.028], [5.181, 9.911, 8.596], [2.171, 10.347, 0.857], [0.56, 9.836, 2.856], [0.235, 4.173, 5.079], [9.108, 2.587, 8.804], [3.415, 9.782, 4.479], [2.343, 2.776, 2.522], [6.788, 8.758, 6.738], [4.852, 7.555, 4.028], [2.894, 4.603, 4.312], [8.904, 6.008, 4.946], [6.054, 0.218, 0.489], [4.219, 7.901, 7.288], [6.343, 7.921, 1.672], [0.273, 0.982, 10.109], [9.754, 8.44, 4.645], [10.5, 4.647, 8.124], [2.561, 2.884, 7.579], [6.37, 5.065, 0.389], [4.181, 4.542, 8.927], [1.818, 5.729, 9.306], [0.814, 10.355, 5.41], [8.337, 7.204, 10.633], [3.038, 4.557, 0.683], [0.473, 3.699, 0.978], [3.297, 1.869, 4.677], [2.38, 7.328, 4.781], [8.765, 7.247, 2.541], [7.979, 5.091, 8.758], [8.403, 0.173, 9.741], [8.634, 3.82, 6.492], [0.383, 6.281, 3.482], [8.546, 3.571, 3.916], [1.751, 5.796, 6.604], [5.021, 3.662, 6.616], [4.762, 1.907, 8.628], [2.87, 8.418, 2.37], [9.156, 0.297, 4.13], [8.033, 1.684, 1.209], [2.54, 2.143, 0.033]], "Si": [[3.298, 5.468, 9.949], [4.063, 3.266, 7.852], [3.421, 3.19, 3.68], [4.052, 0.472, 5.112], [5.623, 8.46, 7.814], [7.895, 8.002, 1.342], [9.665, 7.003, 3.881], [1.475, 9.108, 1.73], [9.623, 1.046, 9.07], [7.646, 0.261, 0.585], [0.88, 5.896, 7.956], [10.403, 9.962, 4.299], [1.86, 0.731, 10.308], [2.005, 3.331, 1.028], [3.402, 8.243, 3.929], [9.286, 4.397, 5.057], [8.992, 4.064, 8.095], [4.14, 0.453, 8.246]], "Sr": [[6.972, 9.245, 4.367], [6.567, 2.699, 5.004], [4.94, 5.931, 2.053], [4.302, 5.935, 6.019], [5.808, 2.754, 0.576], [1.9, 8.762, 6.844], [8.806, 8.673, 8.252], [9.883, 2.108, 2.527], [10.527, 6.029, 0.594], [0.848, 1.939, 6.367], [4.57, 9.016, 0.318]]}}, "run_times": ["a learned potential's quench at 7 K/ps in LAMMPS, 4 melts to a run, 4 runs (398 to 401 atoms): 3,594 to 3,720 s each on 4 vCPUs (AMD EPYC).", "a learned potential's quench of 6 small cells in LAMMPS (81 atoms): 178 s on 4 vCPUs (AMD EPYC).", "r²SCAN relaxation, 6 runs (79 to 81 atoms): 24 to 103 s each on 16 vCPUs (AMD EPYC, Intel Xeon).", "r²SCAN single point, 6 runs (79 to 81 atoms): 6 to 18 s each on 16 vCPUs (AMD EPYC).", "HSE06 single point, 6 runs (79 to 81 atoms): 14 to 40 s each on 16 vCPUs (AMD EPYC, Intel Xeon)."]}